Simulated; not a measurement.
{"material": "amorphous Al₅₁Si₄₉ oxynitride with 39% N", "family": "silicate, aluminate and oxynitride glasses", "design": {"Al": 51, "Mg": 0, "Sr": 0, "La": 0, "Y": 0, "Sc": 0, "Ta": 0, "Ti": 0, "nitrogen": 39}, "nominal_atomic_percent": {"Al": 20.73, "Si": 19.92, "O": 36.21, "N": 23.15}, "method": "One small cell of this glass, which a learned potential quenched from the melt. r²SCAN in the DFT code relaxed the atoms without spin, in a cell whose volume the potential had set, and HSE06 was run on the result. A gap lies between a cell's highest filled and lowest empty levels at Γ, so tail and defect states count. The formation energy is from the elements' crystals and O₂ and N₂ molecules, with no correction. The quench is many orders of magnitude faster than any real melt's, and the glass has no hydrogen or pores, so a deposited film may be denser or lighter. This composition may crystallise, unmix or lose nitrogen when it is really melted.", "check_against_measurements": "None of these values has been checked against measurements.", "atoms_in_the_cell": {"Al": 17, "N": 19, "O": 29, "Si": 16}, "shows_crystalline_order": false, "formation_energy_ev_per_atom": -2.212, "r2scan_gap_ev": 3.462, "hse06_gap_ev": 4.378, "relaxation": {"converged": true, "steps": 5, "energy_change_ev": -0.087, "largest_force_left_ev_per_angstrom": 0.016}, "structure_from_the_learned_potential": {"cubic_cell_side_angstrom": 9.865, "positions_angstrom": {"Al": [[7.059, 8.599, 0.025], [5.503, 2.22, 6.462], [6.982, 4.809, 5.217], [7.7, 7.976, 2.965], [6.351, 4.471, 7.976], [6.075, 0.591, 1.975], [7.615, 3.423, 2.376], [5.493, 5.69, 3.111], [9.56, 3.405, 0.7], [9.05, 6.099, 6.728], [1.966, 0.402, 1.613], [1.401, 4.431, 8.151], [0.905, 2.923, 3.462], [0.234, 7.209, 9.42], [8.807, 9.2, 7.486], [5.542, 2.361, 0.044], [6.184, 7.457, 6.228]], "N": [[8.333, 4.622, 1.186], [1.182, 4.803, 3.505], [5.023, 6.23, 7.358], [0.41, 8.805, 8.553], [6.361, 2.527, 8.202], [3.835, 1.497, 6.233], [5.294, 9.065, 6.113], [3.322, 9.458, 8.33], [1.71, 1.249, 0.012], [9.32, 7.14, 3.105], [3.689, 5.394, 2.365], [3.335, 6.047, 5.104], [1.544, 4.112, 0.28], [2.858, 4.076, 7.02], [6.104, 5.285, 9.612], [5.363, 7.969, 9.591], [1.137, 2.32, 5.173], [8.709, 1.139, 6.927], [1.307, 6.829, 1.027]], "O": [[6.127, 6.342, 4.779], [6.54, 1.53, 5.265], [7.551, 9.817, 8.728], [7.254, 8.835, 4.414], [5.43, 4.047, 6.156], [0.716, 6.728, 5.507], [3.964, 2.963, 0.295], [1.436, 1.046, 7.26], [9.294, 2.702, 2.487], [6.67, 6.617, 2.105], [6.508, 2.275, 1.587], [5.298, 0.587, 0.32], [7.288, 9.192, 1.685], [0.626, 9.352, 2.142], [7.624, 5.021, 6.963], [3.309, 9.21, 1.232], [2.126, 2.17, 2.254], [6.555, 4.229, 3.549], [0.329, 5.93, 8.136], [8.742, 5.228, 4.978], [5.228, 0.247, 3.407], [8.215, 7.171, 0.021], [3.409, 5.951, 9.514], [3.371, 3.526, 4.443], [2.612, 8.7, 5.917], [8.023, 7.652, 6.841], [0.184, 3.42, 7.441], [8.716, 2.253, 9.55], [2.055, 7.682, 3.534]], "Si": [[0.048, 5.914, 4.097], [1.647, 0.133, 8.584], [3.766, 9.672, 6.64], [2.245, 7.38, 5.106], [2.432, 2.644, 0.605], [4.036, 5.164, 6.423], [4.915, 6.426, 9.076], [7.383, 5.853, 0.727], [0.273, 2.011, 6.629], [2.535, 5.626, 1.004], [6.064, 0.04, 4.798], [0.871, 7.778, 2.383], [4.218, 9.214, 9.76], [2.728, 2.739, 5.789], [2.854, 4.955, 3.801], [7.883, 1.599, 8.356]]}}, "structure_relaxed_by_dft": {"cubic_cell_side_angstrom": 9.865, "positions_angstrom": {"Al": [[7.047, 8.623, 0.048], [5.498, 2.209, 6.462], [6.983, 4.824, 5.206], [7.716, 7.993, 2.977], [6.353, 4.477, 7.973], [6.059, 0.608, 1.994], [7.624, 3.433, 2.356], [5.49, 5.701, 3.099], [9.571, 3.398, 0.705], [9.069, 6.092, 6.706], [1.933, 0.411, 1.594], [1.399, 4.421, 8.154], [0.901, 2.911, 3.456], [0.255, 7.226, 9.405], [8.798, 9.196, 7.496], [5.53, 2.349, 0.044], [6.17, 7.451, 6.239]], "N": [[8.362, 4.641, 1.192], [1.184, 4.791, 3.5], [5.026, 6.203, 7.37], [0.418, 8.814, 8.532], [6.359, 2.524, 8.205], [3.841, 1.48, 6.204], [5.303, 9.067, 6.132], [3.316, 9.473, 8.332], [1.685, 1.261, 9.863], [9.326, 7.143, 3.101], [3.687, 5.402, 2.372], [3.338, 6.024, 5.108], [1.542, 4.113, 0.286], [2.849, 4.053, 7.02], [6.123, 5.308, 9.607], [5.355, 7.974, 9.598], [1.127, 2.343, 5.173], [8.734, 1.127, 6.948], [1.319, 6.848, 1.022]], "O": [[6.122, 6.351, 4.771], [6.552, 1.522, 5.277], [7.545, 9.821, 8.733], [7.258, 8.842, 4.425], [5.431, 4.042, 6.144], [0.722, 6.703, 5.494], [3.961, 2.963, 0.292], [1.459, 1.074, 7.254], [9.286, 2.694, 2.488], [6.674, 6.632, 2.104], [6.498, 2.288, 1.586], [5.287, 0.579, 0.343], [7.285, 9.214, 1.706], [0.613, 9.345, 2.137], [7.622, 5.017, 6.946], [3.259, 9.198, 1.209], [2.12, 2.164, 2.245], [6.564, 4.239, 3.541], [0.335, 5.931, 8.134], [8.744, 5.226, 4.967], [5.227, 0.253, 3.43], [8.22, 7.194, 0.043], [3.415, 5.953, 9.521], [3.375, 3.503, 4.421], [2.618, 8.689, 5.913], [8.018, 7.637, 6.852], [0.176, 3.403, 7.466], [8.712, 2.245, 9.573], [2.062, 7.668, 3.533]], "Si": [[0.046, 5.908, 4.076], [1.643, 0.153, 8.562], [3.766, 9.665, 6.645], [2.255, 7.367, 5.107], [2.427, 2.643, 0.595], [4.028, 5.144, 6.439], [4.919, 6.429, 9.082], [7.395, 5.864, 0.732], [0.281, 2.009, 6.628], [2.523, 5.624, 1.003], [6.066, 0.038, 4.811], [0.88, 7.782, 2.387], [4.2, 9.216, 9.763], [2.728, 2.718, 5.771], [2.855, 4.939, 3.802], [7.896, 1.603, 8.362]]}}, "run_times": ["a learned potential's quench at 7 K/ps in LAMMPS, 4 melts to a run, 4 runs (401 atoms): 5,328 to 5,451 s each on 4 vCPUs (AMD EPYC).", "a learned potential's quench of 6 small cells in LAMMPS (81 atoms): 319 s on 4 vCPUs (AMD EPYC).", "r²SCAN relaxation, 6 runs (79 to 81 atoms): 11 to 46 s each on 16 vCPUs (AMD EPYC, Intel Xeon).", "r²SCAN single point, 6 runs (79 to 81 atoms): 6 to 19 s each on 16 vCPUs (AMD EPYC, Intel Xeon).", "HSE06 single point, 6 runs (79 to 81 atoms): 14 to 36 s each on 16 vCPUs (AMD EPYC, Intel Xeon)."]}